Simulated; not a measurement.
{"formula": "GdCmS3", "space_group": "Pnma", "property": "orbital make-up of the electronic states", "method": {"name": "r²SCAN, with Löwdin's projections of the states", "program": "our DFT code", "known_error": "In our tests on 61 crystals, our DFT code and VASP agreed within 0.05 eV on a centre and 1 point on a share nine times in ten, but another choice of orbitals often changes a share by 10 to 60% of itself, and typically moves a centre by 0.1 eV, or by 0.3 for an early metal's d and 0.7 for a metal's p."}, "notes": ["Our DFT code projects the states on free atoms' orbitals, made orthogonal by Löwdin's method, and our own script averages over energy, so counts and shares are approximate.", "A shell's centre is the mean energy of the middle 80% of its filled states, over all its element's atoms, and its marks are the means around their 10% and 90% points. Its count includes its share of the bonds, so a formally empty shell has one too.", "r²SCAN puts Gd's filled 4f states about 3 eV too high, and its empty ones too low.", "In reality the 5f states of Cm are much changed by spin–orbit coupling and by correlation, which are left out, so their figures are only a rough guide.", "The shares of the highest filled and the lowest empty state are means over any states that are degenerate with them. Those within 0.3 eV can differ, since a flatter band nearby can outweigh that state.", "The rest of the states lies in shells that aren't named, such as most elements' outer s, or in no orbital, as between the atoms. Most metals' empty p shells aren't projected on, so their neighbours' counts and shares take in part of that weight.", "The d shells of Gd and Cm are wide enough to take in part of the neighbours' states, so their weight in the filled states can be too high.", "These states are calculated without spin–orbit coupling, which would split Gd 4f.", "The remaining notes are on the crystal's structure and ground state.", "Nearly all the compounds of Cm from which the hull is built are copies of like elements' compounds, so a missing competing phase is likelier than usual.", "The gap in r²SCAN is typically 20 to 30% too narrow, by our tests.", "r²SCAN can choose the wrong magnetic order, or give one to a crystal that really has none."], "structure": {"cell": {"a": 7.397, "b": 3.973, "c": 15.368}, "sites": [["Gd", "4c", 0.2338, 0.25, 0.0431], ["Cm", "4c", 0.3573, 0.25, 0.7963], ["S", "4c", 0.1256, 0.25, 0.4339], ["S", "4c", 0.3503, 0.25, 0.2181], ["S", "4c", 0.4888, 0.25, 0.6073]], "relaxed_in": "r²SCAN", "starting_structure": "a guess, made by putting other elements into another crystal's structure, with its cell estimated from like compounds, by learned potentials and a fit to DFT's volumes"}, "values": {"filled_shells": {"Gd 5d": {"electrons_per_atom": 1.8, "centre_eV": null, "lower_mark_eV": null, "upper_mark_eV": -1.0}, "Gd 4f": {"electrons_per_atom": 7.1, "centre_eV": -4.27, "lower_mark_eV": -4.3, "upper_mark_eV": -4.1}, "Cm 6d": {"electrons_per_atom": 1.9, "centre_eV": null, "lower_mark_eV": null, "upper_mark_eV": -1.2}, "Cm 5f": {"electrons_per_atom": 7.1, "centre_eV": -2.66, "lower_mark_eV": -3.1, "upper_mark_eV": -1.9}, "S 3p": {"electrons_per_atom": 4.6, "centre_eV": -2.17, "lower_mark_eV": -3.9, "upper_mark_eV": -0.7}}, "shares_within_0.3_eV_of_the_valence_band_top_percent": {"S 3p": 86, "Cm 5f": 4, "Gd 5d": 3, "Cm 6d": 3, "Gd 4f": 2, "the rest": 2}, "shares_within_0.3_eV_of_the_conduction_band_bottom_percent": {"Cm 6d": 45, "Gd 5d": 28, "Cm 5f": 10, "S 3p": 8, "Gd 4f": 1, "the rest": 9}, "shares_of_the_highest_filled_state_percent": {"S 3p": 88, "Gd 5d": 4, "Cm 5f": 3, "Cm 6d": 2, "Gd 4f": 2, "the rest": 2}, "shares_of_the_lowest_empty_state_percent": {"Cm 6d": 48, "Gd 5d": 30, "Cm 5f": 7, "S 3p": 4, "Gd 4f": 1, "the rest": 9}}, "ground_state": {"method": "r²SCAN", "program": "our DFT code", "energy_above_hull_meV_per_atom": 0, "magnetic_order": "antiferromagnetic"}, "notes_on_the_results": {"notes": ["Part of Gd 5d lies far down, among the s bands, which pull its lower mark down to −11.7 eV, and can pull its centre too, which comes out at −3.43 eV, so neither is given as a value.", "Part of Cm 6d lies far down, among the s bands, which pull its lower mark down to −11.9 eV, and can pull its centre too, which comes out at −4.02 eV, so neither is given as a value.", "Energies are from the valence-band top, and states are counted down to −12 eV, or −17 for Gd 5d, Cm 6d and S 3p. A shell may have gaps between its marks, so its centre is a mean and needn't be a level. Weight in a distant band can pull a mark far out, and the centre too."]}, "run_times": {"this_property": ["Our DFT code, r²SCAN single point with density of states (20 atoms, 84 k-points, 448-point k-mesh for the density of states, spin-polarised): 6.8 min on 16 vCPUs (Intel Xeon)."]}}